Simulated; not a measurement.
{"series": "Ordered monolayers: R–OH → RO* + H*; bare tetragonal SrTiO₃(001), TiO₂-ended; 4.95 molecules per nm²", "what_changes": "the tail", "about": "These values are gathered from the members' own records, and the series may have further members that aren't given here. A pair of members is compared in the methods that have both. The methods disagree on it if two put it in opposite orders, each by more than any stated margin, and it's otherwise too close to tell if one is within that margin. Signs are counted likewise. A percentage is null where the mean size is within the margin. Agreement between methods doesn't show that they're right.", "quantities": [{"quantity": "the energy of the equation, per molecule, in eV", "methods_and_checks": ["Plane-wave PAW DFT in VASP 6.6.1, at 0 K with no vibrations. rev-vdW-DF2 relaxed the structures, and r²SCAN+rVV10, optB88-vdW and BEEF-vdW are single points on those. These calculations missed our marks against measured monolayers, as their changes of work function are off by 69 to 87%, mostly too negative, and their energies are unchecked. A second, harder search of 55 random layers found a packing over 0.1 eV lower for 3 of them, by up to 0.3 eV (16%). It moved their changes of work function, which depend strongly on the packing, by about 0.14 eV (12%) on average, and by up to 1.6 eV."], "members": [{"member": "R = butyl", "note": "Protons moved as it relaxed. In each cell the molecules have given 2 to the face, where by the equation they give 3. The values are of the relaxed structure.", "rev-vdW-DF2": -1.59, "r²SCAN+rVV10": -1.74, "optB88-vdW": -1.8, "BEEF-vdW": -1.3}, {"member": "R = phenyl", "rev-vdW-DF2": -1.62, "r²SCAN+rVV10": -1.82, "optB88-vdW": -1.84, "BEEF-vdW": -1.26}, {"member": "R = octyl", "note": "Protons moved as it relaxed. In each cell the molecules have given 2 to the face, where by the equation they give 3. The values are of the relaxed structure.", "rev-vdW-DF2": -1.91, "r²SCAN+rVV10": -2.05, "optB88-vdW": -2.25, "BEEF-vdW": -1.56}, {"member": "R = dodecyl", "note": "Protons moved as it relaxed. In each cell the molecules have given 2 to the face, where by the equation they give 3. The values are of the relaxed structure.", "rev-vdW-DF2": -2.26, "r²SCAN+rVV10": -2.41, "optB88-vdW": -2.74, "BEEF-vdW": -1.79}, {"member": "R = octadecyl", "note": "Protons moved as it relaxed. In each cell the molecules have given 2 to the face, where by the equation they give 3. The values are of the relaxed structure.", "rev-vdW-DF2": -2.8, "r²SCAN+rVV10": -2.96, "optB88-vdW": -3.49, "BEEF-vdW": -2.26}], "agreement": {"margin": 0.1, "all methods": {"on_each_member's_sign": {"agree": 5, "disagree": 0}, "on_each_pair's_order": {"agree": 9, "disagree": 0, "too_close_to_tell": 1}}, "r²SCAN+rVV10 against rev-vdW-DF2": {"on_each_member's_sign": {"agree": 5, "disagree": 0}, "on_each_pair's_order": {"agree": 9, "disagree": 0, "too_close_to_tell": 1}, "mean_difference": -0.16, "mean_absolute_difference_as_percent_of_the_mean_size": 7.9, "mean_absolute_difference_in_changes_between_members_as_percent_of_their_mean_size": 4.2}, "optB88-vdW against rev-vdW-DF2": {"on_each_member's_sign": {"agree": 5, "disagree": 0}, "on_each_pair's_order": {"agree": 9, "disagree": 0, "too_close_to_tell": 1}, "mean_difference": -0.388, "mean_absolute_difference_as_percent_of_the_mean_size": 19.1, "mean_absolute_difference_in_changes_between_members_as_percent_of_their_mean_size": 39.9}, "BEEF-vdW against rev-vdW-DF2": {"on_each_member's_sign": {"agree": 5, "disagree": 0}, "on_each_pair's_order": {"agree": 9, "disagree": 0, "too_close_to_tell": 1}, "mean_difference": 0.402, "mean_absolute_difference_as_percent_of_the_mean_size": 19.7, "mean_absolute_difference_in_changes_between_members_as_percent_of_their_mean_size": 20.3}}}, {"quantity": "the change of work function, in eV", "methods_and_checks": ["Plane-wave PAW DFT in VASP 6.6.1, at 0 K with no vibrations. rev-vdW-DF2 relaxed the structures, and r²SCAN+rVV10, optB88-vdW and BEEF-vdW are single points on those. These calculations missed our marks against measured monolayers, as their changes of work function are off by 69 to 87%, mostly too negative, and their energies are unchecked. A second, harder search of 55 random layers found a packing over 0.1 eV lower for 3 of them, by up to 0.3 eV (16%). It moved their changes of work function, which depend strongly on the packing, by about 0.14 eV (12%) on average, and by up to 1.6 eV."], "members": [{"member": "R = butyl", "note": "Protons moved as it relaxed. In each cell the molecules have given 2 to the face, where by the equation they give 3. The values are of the relaxed structure.", "rev-vdW-DF2": -1.27, "r²SCAN+rVV10": -1.17, "optB88-vdW": -1.26, "BEEF-vdW": -1.22}, {"member": "R = phenyl", "rev-vdW-DF2": -0.53, "r²SCAN+rVV10": -0.34, "optB88-vdW": -0.52, "BEEF-vdW": -0.45}, {"member": "R = octyl", "note": "Protons moved as it relaxed. In each cell the molecules have given 2 to the face, where by the equation they give 3. The values are of the relaxed structure.", "rev-vdW-DF2": -1.21, "r²SCAN+rVV10": -1.11, "optB88-vdW": -1.2, "BEEF-vdW": -1.16}, {"member": "R = dodecyl", "note": "Protons moved as it relaxed. In each cell the molecules have given 2 to the face, where by the equation they give 3. The values are of the relaxed structure.", "rev-vdW-DF2": -1.17, "r²SCAN+rVV10": -1.07, "optB88-vdW": -1.17, "BEEF-vdW": -1.12}, {"member": "R = octadecyl", "note": "Protons moved as it relaxed. In each cell the molecules have given 2 to the face, where by the equation they give 3. The values are of the relaxed structure.", "rev-vdW-DF2": -0.92, "r²SCAN+rVV10": -0.82, "optB88-vdW": -0.91, "BEEF-vdW": -0.86}], "agreement": {"margin": 0.3, "all methods": {"on_each_member's_sign": {"agree": 5, "disagree": 0}, "on_each_pair's_order": {"agree": 5, "disagree": 0, "too_close_to_tell": 5}}, "r²SCAN+rVV10 against rev-vdW-DF2": {"on_each_member's_sign": {"agree": 5, "disagree": 0}, "on_each_pair's_order": {"agree": 5, "disagree": 0, "too_close_to_tell": 5}, "mean_difference": 0.118, "mean_absolute_difference_as_percent_of_the_mean_size": 11.6, "mean_absolute_difference_in_changes_between_members_as_percent_of_their_mean_size": 10.2}, "optB88-vdW against rev-vdW-DF2": {"on_each_member's_sign": {"agree": 5, "disagree": 0}, "on_each_pair's_order": {"agree": 5, "disagree": 0, "too_close_to_tell": 5}, "mean_difference": 0.008, "mean_absolute_difference_as_percent_of_the_mean_size": 0.8, "mean_absolute_difference_in_changes_between_members_as_percent_of_their_mean_size": 1.1}, "BEEF-vdW against rev-vdW-DF2": {"on_each_member's_sign": {"agree": 5, "disagree": 0}, "on_each_pair's_order": {"agree": 5, "disagree": 0, "too_close_to_tell": 5}, "mean_difference": 0.058, "mean_absolute_difference_as_percent_of_the_mean_size": 5.7, "mean_absolute_difference_in_changes_between_members_as_percent_of_their_mean_size": 4.0}}}]}